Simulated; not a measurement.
{"formula": "Tl3AgBe2F8", "space_group": "P-3m1", "property": "orbital make-up of the electronic states", "method": {"name": "r²SCAN, with Löwdin's projections of the states", "program": "our DFT code", "known_error": "In our tests on 61 crystals, our DFT code and VASP agreed within 0.05 eV on a centre and 1 point on a share nine times in ten, but another choice of orbitals often changes a share by 10 to 60% of itself, and typically moves a centre by 0.1 eV, or by 0.3 for an early metal's d and 0.7 for a metal's p."}, "notes": ["Our DFT code projects the states on free atoms' orbitals, made orthogonal by Löwdin's method, and our own script averages over energy, so counts and shares are approximate.", "A shell's centre is the mean energy of the middle 80% of its filled states, over all its element's atoms, and its marks are the means around their 10% and 90% points. Its count includes its share of the bonds, so a formally empty shell has one too.", "What a shell has below the lowest energy that is counted, as in the 2s bands of N, O and F, is left out, so its count can be short.", "Energies are from the valence-band top, and states are counted down to −12 eV, or −17 for Tl 6s. A shell may have gaps between its marks, so its centre is a mean and needn't be a level. Weight in a distant band can pull a mark far out, and the centre too.", "The shares of the highest filled and the lowest empty state are means over any states that are degenerate with them. Those within 0.3 eV can differ, since a flatter band nearby can outweigh that state.", "The rest of the states lies in shells that aren't named, such as most elements' outer s, or in no orbital, as between the atoms. Most metals' empty p shells aren't projected on, so their neighbours' counts and shares take in part of that weight.", "These states are calculated without spin–orbit coupling, which would split Tl 6p.", "The remaining notes are on the crystal's structure and ground state.", "r²SCAN puts Cu's and Ag's filled d levels too high, so such a compound's gap is typically 1 to 2 eV too narrow, and can close.", "With spin–orbit coupling a gap in r²SCAN is usually too narrow, so it needn't be nearer the real one than the gap without."], "structure": {"cell": {"a": 5.746, "c": 7.573}, "sites": [["Tl", "1a", 0, 0, 0], ["Tl", "2d", "1/3", "2/3", 0.3264], ["Ag", "1b", 0, 0, 0.5], ["Be", "2d", "1/3", "2/3", 0.789], ["F", "2d", "1/3", "2/3", 0.9904], ["F", "6i", 0.1864, 0.8136, 0.7143]], "relaxed_in": "r²SCAN", "starting_structure": "a guess, made by putting other elements into another crystal's structure, and relaxing or resizing it with learned potentials"}, "values": {"filled_shells": {"Tl 6s": {"electrons_per_atom": 1.8, "centre_eV": -1.99, "lower_mark_eV": -4.9, "upper_mark_eV": -0.5}, "Tl 6p": {"electrons_per_atom": 0.4, "centre_eV": -3.37, "lower_mark_eV": -4.7, "upper_mark_eV": -1.5}, "Ag 4d": {"electrons_per_atom": 9.9, "centre_eV": -0.54, "lower_mark_eV": -2.2, "upper_mark_eV": 0.0}, "F 2p": {"electrons_per_atom": 5.6, "centre_eV": -3.18, "lower_mark_eV": -4.9, "upper_mark_eV": -1.6}}, "shares_within_0.3_eV_of_the_valence_band_top_percent": {"Ag 4d": 81, "F 2p": 16, "Tl 6s": 1, "the rest": 2}, "shares_within_0.3_eV_of_the_conduction_band_bottom_percent": {"Tl 6p": 54, "F 2p": 9, "Tl 6s": 2, "the rest": 34}, "shares_of_the_highest_filled_state_percent": {"Ag 4d": 81, "F 2p": 17, "the rest": 2}, "shares_of_the_lowest_empty_state_percent": {"Tl 6p": 60, "F 2p": 7, "Tl 6s": 2, "Ag 4d": 1, "the rest": 31}}, "ground_state": {"method": "r²SCAN", "program": "our DFT code", "energy_above_hull_meV_per_atom": 2, "magnetic_order": "none"}, "run_times": {"this_property": ["Our DFT code, r²SCAN single point with density of states (14 atoms, 100 k-points, 968-point k-mesh for the density of states): 17 s on 16 vCPUs (Intel Xeon)."]}}